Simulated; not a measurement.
{"series": "Thermal ALD on RuAl(110) from RuH2(PF3)4", "what_changes": "the co-reactant", "about": "These values are gathered from the members' own records, and the series may have further members that aren't given here. A pair of members is compared in the methods that have both. The methods disagree on it if two put it in opposite orders, each by more than any stated margin, and it's otherwise too close to tell if one is within that margin. Signs are counted likewise. A percentage is null where the mean size is within the margin. Agreement between methods doesn't show that they're right.", "quantities": [{"quantity": "the width of the film's window of self-limited growth up to 400 °C, in K (25 for each temperature in it)", "methods_and_checks": ["Our own mean-field simulations of thermal ALD on one face of the film, every 25 °C from 50 to 650 °C, with rate constants from plane-wave DFT: rev-vdW-DF2's structures and vibrations, and each functional's single points. Doses are 10 Pa of the precursor for 2 s and 100 Pa of each co-reactant for 10 s. optB88-vdW is close kin to rev-vdW-DF2, and RPBE has no dispersion, which can give a molecule a false barrier to landing. The model has only the film's own surface and buries free carbon only where a quantity says so, so it can miss the decomposition that ends a real window. It assumes that by-products never return, so that an uphill cycle can run, that a dose of Si or B limits itself, and that just one layer of a compound film can react in a cycle, and mixes freely. It also assumes that H and a co-reactant's own species don't crowd the precursor's, though in DFT's layers they do. Many windows rest on that, so a note gives rev-vdW-DF2's value with shared crowding where it differs. Each cycle has its own list of steps, whose choice can change a carbon-bearing precursor's growth hundreds of times, and decide whether there is any. A full layer can jam, since a step's products need their whole size in it, which can give a false lack of growth. Growth can be very sensitive to those sizes: making one residue 7% smaller cut one cycle's a hundredfold, and giving fragments that differ only in H their own sizes, in place of one, moved some onsets by over 200 K, in several functionals alike. Growth counts as the film's where it's near its composition, the precursor doesn't go on depositing with its residues, and no one foreign solid stays favoured, with over one atom a nm² of its foreign elements on the face, through all the doses (in unlimited growth, the precursor's) of the last cycle, or of most of the last ones where they swing. One usually is after some dose, so a real film may be impure. Growth doesn't count as self-limited where a longer dose of the precursor, or of a co-reactant with Al or Zn, was found to raise the deposit steeply, to several layers. All four functionals put every checked deposition from a halide, a carbonyl or RuO4 too far uphill, by about half of its enthalpy's mean size, so a lack of growth, or etching, may be false even where they agree. This model missed our pass mark against published processes (70% of each outcome right, and temperatures within 50 K, better than guessing their median and 75% in order). So did an earlier version, whose cases guided its changes. It ran at its own doses, on flat faces, and is fitted to no case, but wasn't built blind to any. Growth counted, self-limited or not, at any temperature that the paper tried, unless one foreign solid stayed favoured. The figures are rev-vdW-DF2's. Its new cases are too few for a pass. Of 6 processes that grew the metal, it grew it in 3, but all of those are just old cases with one more dose. In 6 that grew an oxide or a nitride, it grew no metal, but nothing else either. For 7 precursors, its temperatures of decomposition were a mean 219 K from the published ones (42% of the absolute temperature; +162 K with its sign), or 120 K (23%; +40 K) if their carbon can become graphite, against 85 K for guessing their median. Many of the published ones are only upper bounds, and one is disputed. On the old cases, which are no test of the changes, it grew the metal in 19 of the 24 that did (RPBE in 4, and rev-vdW-DF2 in 2 if every adsorbate crowds every other), and wrongly in 3 of the 11 that didn't. It was off by 78 K (16%; +58 K) in 18 lowest reported temperatures of growth, against 47 K for guessing, and by 267 K (50%; +255 K) in 8 of decomposition, or 126 K (24%; +37 K) with graphite, against 86 K. Temperatures outside 50 to 650 °C count as those ends, and without graphite 9 of the 15 precursors didn't decompose below 650 °C. Most of the processes that grew the metal burn the ligands of Ru, Rh or Ir, and none confirms the model's growth from a chloride, or of a silicide or an aluminide. The model also missed our pass mark on published processes for Co, Cu, Ni, Pt, W and four nitrides, with no silicide or aluminide among them. They were listed beforehand, but the model was then changed after runs on closely related cycles, and a few weren't calculated. In rev-vdW-DF2 it grew the metal in 13 of 15 that did (7 if every adsorbate crowds every other, and 4 in RPBE), though two of those were only a Cu precursor's own decomposition. The count stayed at 13 until more of nitrogen's steps were added, which made it 14, but that came after these results had been seen, so the gain is no test. It grew the metal in just 2 of 12 more that had been set aside as poorer tests. It grew a conducting nitride in 2 of 10 that did, and only from 450 °C. Of 28 that gave an oxide, another nitride or nothing, it wrongly grew the conductor in 11 (4 with that crowding), and nothing in 14. With O₂ or O₃ as the only co-reactant, all 12 processes of Co, Cu, Ni and W really gave oxides, but it gave the metal in 7. It was off by a mean 122 K (23% of the absolute temperature; +89 K with its sign) in 11 lowest reported temperatures of growth, most of all on the nitrides, against 79 K for guessing their median. In 11 temperatures of decomposition, many only bounds and none on Cu or Ni, it was off by 264 K (51%; +264 K), or 135 K (26%; +84 K) with graphite, against 66 K. Those figures count as 650 °C the 2 that didn't grow below that, and the 7 that didn't decompose (1 with graphite)."], "members": [{"member": "Al(C2H5)3", "note": "Any metal from the precursor by itself grows at this compound face's rates, though it would soon cover the face, so such growth may be false.", "rev-vdW-DF2": 0.0, "r²SCAN+rVV10": 0.0, "optB88-vdW": 0.0, "RPBE": 0.0}, {"member": "Al(CH3)2Cl and then H2", "note": "Any metal from the precursor by itself grows at this compound face's rates, though it would soon cover the face, so such growth may be false. Growth counts as self-limited at 525 to 650 °C in rev-vdW-DF2; 575 to 600 °C in r²SCAN+rVV10; 650 °C in optB88-vdW, though it's unlimited at a lower temperature. Only thresholds tell the two apart, so it may still rise in step with the dose.", "rev-vdW-DF2": 0.0, "r²SCAN+rVV10": 0.0, "optB88-vdW": 0.0, "RPBE": 0.0}, {"member": "Al(CH3)3", "note": "Any metal from the precursor by itself grows at this compound face's rates, though it would soon cover the face, so such growth may be false.", "rev-vdW-DF2": 0.0, "r²SCAN+rVV10": 0.0, "optB88-vdW": 0.0, "RPBE": 0.0}, {"member": "Al(CH3)3 and then H2", "note": "Any metal from the precursor by itself grows at this compound face's rates, though it would soon cover the face, so such growth may be false.", "rev-vdW-DF2": 0.0, "r²SCAN+rVV10": 0.0, "optB88-vdW": 0.0, "RPBE": 0.0}, {"member": "Al(CH3CH(CH2)CH3)3", "note": "Any metal from the precursor by itself grows at this compound face's rates, though it would soon cover the face, so such growth may be false.", "rev-vdW-DF2": 0.0, "r²SCAN+rVV10": 0.0, "optB88-vdW": 0.0, "RPBE": 0.0}, {"member": "Al(N(CH3)2)3 and then H2", "note": "Any metal from the precursor by itself grows at this compound face's rates, though it would soon cover the face, so such growth may be false.", "rev-vdW-DF2": 0.0, "r²SCAN+rVV10": 0.0, "optB88-vdW": 0.0, "RPBE": 0.0}, {"member": "AlCl3 and then H2", "note": "Any metal from the precursor by itself grows at this compound face's rates, though it would soon cover the face, so such growth may be false. AlCl2F leaves as fast as its vapour pressure in the model allows at 150 °C in optB88-vdW. That rate is an upper bound, and the pressure can be several powers of ten off, so any etching, onset or end of growth there is unsure. Growth counts as self-limited at 525 to 650 °C in rev-vdW-DF2; 575 to 650 °C in r²SCAN+rVV10; 650 °C in optB88-vdW, though it's unlimited at a lower temperature. Only thresholds tell the two apart, so it may still rise in step with the dose.", "rev-vdW-DF2": 0.0, "r²SCAN+rVV10": 0.0, "optB88-vdW": 0.0, "RPBE": 0.0}, {"member": "AlH(CH3)2", "note": "Any metal from the precursor by itself grows at this compound face's rates, though it would soon cover the face, so such growth may be false.", "rev-vdW-DF2": 0.0, "r²SCAN+rVV10": 0.0, "optB88-vdW": 0.0, "RPBE": 0.0}, {"member": "AlH3(N(CH3)3)", "note": "Any metal from the precursor by itself grows at this compound face's rates, though it would soon cover the face, so such growth may be false.", "rev-vdW-DF2": 0.0, "r²SCAN+rVV10": 0.0, "optB88-vdW": 0.0, "RPBE": 0.0}], "agreement": {"margin": 25.0, "all methods but RPBE": {"on_each_member's_sign": {"agree": 0, "disagree": 0, "too_close_to_tell": 9}, "on_each_pair's_order": {"agree": 0, "disagree": 0, "too_close_to_tell": 36}}, "all methods": {"on_each_member's_sign": {"agree": 0, "disagree": 0, "too_close_to_tell": 9}, "on_each_pair's_order": {"agree": 0, "disagree": 0, "too_close_to_tell": 36}}, "r²SCAN+rVV10 against rev-vdW-DF2": {"on_each_member's_sign": {"agree": 0, "disagree": 0, "too_close_to_tell": 9}, "on_each_pair's_order": {"agree": 0, "disagree": 0, "too_close_to_tell": 36}, "mean_difference": 0.0, "mean_absolute_difference_as_percent_of_the_mean_size": null, "mean_absolute_difference_in_changes_between_members_as_percent_of_their_mean_size": null}, "optB88-vdW against rev-vdW-DF2": {"on_each_member's_sign": {"agree": 0, "disagree": 0, "too_close_to_tell": 9}, "on_each_pair's_order": {"agree": 0, "disagree": 0, "too_close_to_tell": 36}, "mean_difference": 0.0, "mean_absolute_difference_as_percent_of_the_mean_size": null, "mean_absolute_difference_in_changes_between_members_as_percent_of_their_mean_size": null}, "RPBE against rev-vdW-DF2": {"on_each_member's_sign": {"agree": 0, "disagree": 0, "too_close_to_tell": 9}, "on_each_pair's_order": {"agree": 0, "disagree": 0, "too_close_to_tell": 36}, "mean_difference": 0.0, "mean_absolute_difference_as_percent_of_the_mean_size": null, "mean_absolute_difference_in_changes_between_members_as_percent_of_their_mean_size": null}}}]}